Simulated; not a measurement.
{"material": "P4/nmm BaZrN₂(001) on P6₃/mmc BaAgP(10-10)", "family": "junctions of semiconductors and insulators", "design": {"substrate": "BaAgP", "film": "BaZrN2", "fit": 1}, "method": "One abrupt interface between two stoichiometric slabs in vacuum, at 0 K, with the film strained to the substrate. Indices are on the axes of each space group's standard setting. Each crystal was relaxed beforehand in r²SCAN+rVV10 in VASP. The learned potential PET-MAD ranked its faces and endings, and with D3 chose the arrangement, and but for magnetic metals and some other magnets set the film's thinning and inner displacements and each slab's far face, which DFT holds as they are. r²SCAN+rVV10 in our DFT code (PAW, 480 eV, dipole correction) relaxed up to 6 Å on each side of the interface, and the same atoms of each slab alone, for up to three pairs of endings. The values are those of the pair with the highest work of separation less the cost of its two cuts, which is the potential's less what the bare slabs gain in DFT. Band edges are those of the unstrained bulk crystals in HSE06, plus any spin–orbit shift from r²SCAN in VASP, lined up by the atoms' potentials in each slab's middle, and followed to the interface along any field there.", "check_against_measurements": {"summary": "The valence offsets were compared with published measurements on 103 pairs, whatever face was measured, and the conduction offsets on 40, many of them derived from measured gaps. They were 0.91 and 0.93 eV off (root mean square). Half of the valence offsets were within 0.38 eV, but 19 missed by over 1 eV, and the worst by 3.9 eV. Sorted afterwards, those with a face that is said to be made neutral by a partly filled plane, or with a warning of a field, did no better than predicting no change, and those with a gap of over 6 eV were about 1.2 eV off. The work and the dipole are unchecked. About a fifth of the library was added after this comparison: most of its magnets, ordered alloys and semimetals, every crystal of over 24 atoms, and those with Pr, Nd or a noble gas.", "properties": {"valence offset": {"bar": "missed, with a mean error in a change of 0.92 eV, against a bar of 0.35 and 1.76 for predicting no change", "least_change_taken_as_resolved": "0.95 eV"}, "conduction offset": {"bar": "missed, with a mean error in a change of 0.70 eV, against a bar of 0.35 and 1.42 for predicting no change", "least_change_taken_as_resolved": "0.95 eV"}}}, "warnings": ["Nothing tests how far the two crystals would react in time, or whether this interface could be grown. Other faces, endings or oxygen contents can give very different values."], "caution": "Some of these results are doubtful; see the notes after them.", "substrate": {"formula": "BaAgP", "space_group": "P6_3/mmc", "lattice_lengths_A": [4.484, 4.484, 8.865], "face": "(10-10)", "cells_in_the_ending": 1, "outer_planes_before_relaxing": "Ag, P at 1.3 Å, Ba₂ at 2.6 Å", "on_the_relaxed_bare_face": "each element's outermost atom lies at a depth of 0.0 Å for Ag, 0.9 Å for P and 2.2 Å for Ba", "hse06_gap_eV": 0.73, "r2scan_rvv10_gap_without_spin_orbit_coupling_eV": 0.39, "spin_orbit_coupling_included": true, "bare_ionisation_energy_eV": 3.65, "bare_electron_affinity_eV": 2.92}, "film": {"formula": "BaZrN2", "space_group": "P4/nmm", "lattice_lengths_A": [4.163, 4.163, 8.362], "face": "(001)", "cells_in_the_ending": 1, "outer_planes_before_relaxing": "BaN, Zr at 2.2 Å, N₂ at 2.9 Å", "on_the_relaxed_bare_face": "each element's outermost atom lies at a depth of 0.0 Å for Ba, 0.4 Å for N and 2.4 Å for Zr", "note": "The lattice lengths are the unstrained crystal's, and the bare levels the strained film's.", "hse06_gap_eV": 1.98, "r2scan_rvv10_gap_without_spin_orbit_coupling_eV": 1.43, "spin_orbit_coupling_included": true, "bare_ionisation_energy_eV": 2.12, "bare_electron_affinity_eV": 0.13}, "fit": "5 cells of BaZrN₂(001) on 2 of BaAgP(10-10), with [2-10] along [0001], in 79.5 Å² and 192 atoms; the film is strained by −3.7% and −4.8% in the plane and +5.4% along its normal", "values": {"valence_offset_eV": -0.3, "conduction_offset_eV": 0.95, "work_of_separation_J_per_m2": 0.72, "shortest_distance_across_A": 2.25, "interface_dipole_eV": -1.83, "alignment": "straddling (type I), with the lower conduction edge in BaAgP and the higher valence edge in BaAgP"}, "standard_errors": {}, "definitions": {"valence_offset_eV": "The film's valence edge less the substrate's.", "conduction_offset_eV": "The film's conduction edge less the substrate's.", "work_of_separation_J_per_m2": "The energy to part the interface into two relaxed slabs, with the film still strained.", "shortest_distance_across_A": "The shortest distance between an atom of the substrate and one of the film.", "interface_dipole_eV": "How far joining raises the film's levels against the substrate's, from where a common vacuum level puts them."}, "search": ["the learned potential PET-MAD, with D3's dispersion, relaxed 32 placings, and has a work of separation of 0.71 J/m² for this one", "BaAgP ends, before relaxing and in one cell of its face, in Ag, P at 1.3 Å, Ba₂ at 2.6 Å", "BaZrN₂ ends, before relaxing and in one cell of its face, in BaN, Zr at 2.2 Å, N₂ at 2.9 Å"], "other_endings": [], "bonding": "shortest distance across 2.25 Å (N–Ag, the film's atom first); contacts within 1.17 times their covalent radii and 0.7 Å of both atoms' shortest: N–Ag 2.5 per nm² at 2.25 Å, Ba–P 3.8 per nm² at 3.29–3.70 Å", "structure": {"cell_A": [[0.0, 8.865, 0.0], [-8.967, 0.0, 0.0], [0.0, 0.0, 64.0]], "symbols": "Ag P Ba Ba Ag P Ag P Ba Ba Ag P Ag P Ba Ba Ag P Ag P Ba Ba Ag P Ag P Ba Ba Ag P Ag P Ba Ba P Ag Ag P Ba Ba Ag P Ag P Ba Ba Ag P Ag P Ba Ba Ag P Ag P Ba Ba Ag P Ag P Ba Ba Ag P Ag P Ba Ba P Ag Ba N Zr N N Zr N Ba Ba N Zr N N Zr N Ba Ba N Zr N N Zr N Ba Ba N Zr N N Zr N Ba Ba N Zr N N Zr N Ba Ba N Zr N N Zr N Ba Ba N Zr N N Zr N Ba Ba N Zr N N Zr N Ba Ba N Zr N N Zr N Ba Ba N Zr N N Zr N Ba Ba N Zr N N Zr N Ba Ba N Zr N N Zr N Ba Ba N Zr N N Zr N Ba Ba N Zr N N Zr N Ba Ba N Zr N N Zr N Ba", "substrate_atoms": 72, "positions_from_the_learned_potential_A": [[-2.24, 6.65, 6.9], [-4.48, 6.65, 7.86], [-2.24, 0.03, 9.18], [-2.24, 4.4, 9.18], [-0.0, 6.65, 10.44], [-8.97, 2.22, 10.4], [-2.24, 2.22, 11.75], [-2.24, 6.65, 11.71], [-4.48, 0.0, 13.03], [-4.48, 4.43, 13.03], [-2.24, 6.65, 14.33], [-2.24, 2.22, 14.33], [-4.48, 2.22, 15.62], [-4.48, 6.65, 15.62], [-2.24, 0.0, 16.92], [-2.24, 4.43, 16.92], [-0.0, 6.65, 18.21], [-0.0, 2.22, 18.21], [-2.24, 2.22, 19.5], [-2.24, 6.65, 19.5], [-4.48, 0.0, 20.8], [-4.48, 4.43, 20.8], [-2.24, 6.65, 22.09], [-2.24, 2.22, 22.09], [-4.48, 2.22, 23.39], [-4.48, 6.65, 23.39], [-2.24, 0.0, 24.68], [-2.24, 4.43, 24.68], [-0.0, 6.69, 25.97], [-8.96, 2.19, 26.0], [-2.24, 2.21, 27.25], [-2.24, 6.66, 27.34], [-4.47, 8.85, 28.4], [-4.53, 4.41, 28.63], [-2.24, 2.22, 29.8], [-4.41, 1.75, 31.03], [-6.72, 6.65, 6.9], [-8.97, 6.65, 7.86], [-6.72, 0.03, 9.18], [-6.73, 4.4, 9.18], [-4.49, 6.65, 10.44], [-4.48, 2.22, 10.4], [-6.72, 2.22, 11.75], [-6.73, 6.65, 11.71], [-8.97, 0.0, 13.03], [-8.97, 4.43, 13.03], [-6.73, 6.65, 14.33], [-6.73, 2.22, 14.33], [-8.97, 2.22, 15.62], [-8.97, 6.65, 15.62], [-6.73, 0.0, 16.92], [-6.73, 4.43, 16.92], [-4.48, 6.65, 18.21], [-4.48, 2.22, 18.21], [-6.73, 2.22, 19.5], [-6.73, 6.65, 19.5], [-8.97, 0.0, 20.8], [-8.97, 4.43, 20.8], [-6.73, 6.65, 22.09], [-6.73, 2.22, 22.09], [-8.97, 2.22, 23.39], [-8.97, 6.65, 23.39], [-6.73, 0.0, 24.68], [-6.73, 4.43, 24.68], [-4.48, 6.6, 25.97], [-4.49, 2.25, 26.0], [-6.72, 2.22, 27.3], [-6.73, 6.66, 27.33], [-8.92, 0.03, 28.63], [-0.02, 4.45, 28.39], [-6.73, 2.22, 29.89], [-0.08, 2.7, 31.04], [-5.82, 4.89, 57.1], [-6.73, 2.22, 56.59], [-6.72, 2.23, 54.59], [-7.62, 4.0, 53.75], [-4.93, 3.12, 53.79], [-5.83, 4.89, 52.98], [-5.83, 4.9, 50.96], [-6.72, 2.24, 50.68], [-5.83, 4.9, 48.08], [-6.72, 2.24, 47.79], [-6.73, 2.24, 45.78], [-7.62, 4.01, 44.95], [-4.93, 3.12, 44.99], [-5.83, 4.9, 44.16], [-5.83, 4.9, 42.15], [-6.72, 2.24, 41.86], [-5.83, 4.9, 39.26], [-6.72, 2.24, 38.98], [-6.72, 2.23, 36.95], [-7.62, 3.99, 36.11], [-4.93, 3.11, 36.16], [-5.81, 4.93, 35.37], [-5.8, 5.01, 33.4], [-6.72, 2.23, 33.15], [-2.23, 6.67, 57.1], [-3.14, 4.0, 56.59], [-3.14, 4.0, 54.59], [-4.03, 5.78, 53.75], [-1.34, 4.89, 53.79], [-2.24, 6.67, 52.98], [-2.24, 6.67, 50.96], [-3.14, 4.01, 50.68], [-2.24, 6.67, 48.08], [-3.14, 4.01, 47.79], [-3.14, 4.01, 45.78], [-4.04, 5.78, 44.95], [-1.34, 4.89, 44.99], [-2.24, 6.67, 44.16], [-2.24, 6.67, 42.15], [-3.14, 4.01, 41.86], [-2.24, 6.67, 39.26], [-3.14, 4.01, 38.98], [-3.14, 4.0, 36.96], [-4.02, 5.79, 36.21], [-1.35, 4.87, 36.18], [-2.24, 6.66, 35.36], [-2.24, 6.66, 33.37], [-3.02, 4.1, 32.79], [-4.03, 1.35, 57.1], [-4.93, 7.54, 56.59], [-4.93, 7.55, 54.59], [-5.83, 0.46, 53.75], [-3.14, 8.44, 53.79], [-4.03, 1.35, 52.98], [-4.03, 1.35, 50.96], [-4.93, 7.56, 50.68], [-4.03, 1.35, 48.08], [-4.93, 7.55, 47.79], [-4.93, 7.56, 45.78], [-5.83, 0.46, 44.95], [-3.14, 8.44, 44.99], [-4.04, 1.35, 44.16], [-4.03, 1.35, 42.15], [-4.93, 7.56, 41.86], [-4.03, 1.35, 39.26], [-4.93, 7.55, 38.98], [-4.92, 7.57, 36.96], [-5.83, 0.47, 36.11], [-3.13, 8.45, 36.17], [-4.02, 1.35, 35.32], [-4.04, 1.33, 33.31], [-5.02, 7.52, 32.76], [-0.44, 3.12, 57.1], [-1.34, 0.45, 56.59], [-1.34, 0.46, 54.59], [-2.24, 2.23, 53.75], [-8.52, 1.35, 53.79], [-0.45, 3.12, 52.98], [-0.45, 3.12, 50.96], [-1.34, 0.47, 50.68], [-0.45, 3.12, 48.08], [-1.34, 0.46, 47.79], [-1.34, 0.46, 45.78], [-2.24, 2.24, 44.95], [-8.52, 1.35, 44.99], [-0.45, 3.12, 44.16], [-0.45, 3.12, 42.15], [-1.34, 0.47, 41.86], [-0.45, 3.12, 39.26], [-1.34, 0.46, 38.98], [-1.35, 0.46, 36.96], [-2.24, 2.23, 36.13], [-8.52, 1.35, 36.17], [-0.46, 3.12, 35.32], [-0.44, 3.13, 33.31], [-1.44, 0.35, 32.79], [-7.61, 8.44, 57.1], [-8.52, 5.77, 56.59], [-8.52, 5.78, 54.59], [-0.45, 7.55, 53.75], [-6.72, 6.66, 53.79], [-7.62, 8.44, 52.98], [-7.62, 8.44, 50.96], [-8.52, 5.78, 50.68], [-7.62, 8.44, 48.08], [-8.52, 5.78, 47.79], [-8.52, 5.78, 45.78], [-0.45, 7.55, 44.95], [-6.73, 6.67, 44.99], [-7.62, 8.44, 44.16], [-7.62, 8.44, 42.15], [-8.52, 5.78, 41.86], [-7.62, 8.44, 39.26], [-8.52, 5.78, 38.98], [-8.52, 5.76, 36.97], [-0.46, 7.53, 36.22], [-6.72, 6.66, 36.27], [-7.64, 8.4, 35.37], [-7.65, 8.31, 33.4], [-8.42, 5.8, 32.76]], "relaxed_positions_A": [[-2.24, 6.65, 6.9], [-4.48, 6.65, 7.86], [-2.24, 0.03, 9.18], [-2.24, 4.4, 9.18], [-0.0, 6.65, 10.44], [-8.97, 2.22, 10.4], [-2.24, 2.22, 11.75], [-2.24, 6.65, 11.71], [-4.48, 0.0, 13.03], [-4.48, 4.43, 13.03], [-2.24, 6.65, 14.33], [-2.24, 2.22, 14.33], [-4.48, 2.22, 15.62], [-4.48, 6.65, 15.62], [-2.24, 0.0, 16.92], [-2.24, 4.43, 16.92], [0.0, 6.65, 18.21], [0.0, 2.22, 18.21], [-2.24, 2.22, 19.5], [-2.24, 6.65, 19.5], [-4.48, 0.0, 20.8], [-4.48, 4.43, 20.8], [-2.24, 6.65, 22.09], [-2.24, 2.22, 22.09], [-4.48, 2.22, 23.39], [-4.48, 6.65, 23.39], [-2.24, 0.0, 24.68], [-2.24, 4.43, 24.68], [-0.0, 6.69, 25.99], [-8.96, 2.2, 25.98], [-2.24, 2.22, 27.23], [-2.24, 6.65, 27.31], [-4.47, 8.86, 28.44], [-4.52, 4.37, 28.64], [-2.24, 2.22, 29.77], [-4.37, 1.75, 31.07], [-6.72, 6.65, 6.9], [-8.97, 6.65, 7.86], [-6.72, 0.03, 9.18], [-6.73, 4.4, 9.18], [-4.49, 6.65, 10.44], [-4.48, 2.22, 10.4], [-6.72, 2.22, 11.75], [-6.73, 6.65, 11.71], [-8.97, 0.0, 13.03], [-8.97, 4.43, 13.03], [-6.73, 6.65, 14.33], [-6.73, 2.22, 14.33], [-8.97, 2.22, 15.62], [-8.97, 6.65, 15.62], [-6.73, 0.0, 16.92], [-6.73, 4.43, 16.92], [-4.48, 6.65, 18.21], [-4.48, 2.22, 18.21], [-6.73, 2.22, 19.5], [-6.73, 6.65, 19.5], [-8.97, 0.0, 20.8], [-8.97, 4.43, 20.8], [-6.73, 6.65, 22.09], [-6.73, 2.22, 22.09], [-8.97, 2.22, 23.39], [-8.97, 6.65, 23.39], [-6.73, 0.0, 24.68], [-6.73, 4.43, 24.68], [-4.48, 6.61, 25.99], [-4.49, 2.23, 25.98], [-6.72, 2.22, 27.29], [-6.73, 6.65, 27.32], [-8.93, 0.07, 28.64], [-0.01, 4.44, 28.44], [-6.72, 2.22, 29.86], [-0.11, 2.7, 31.08], [-5.82, 4.88, 57.08], [-6.72, 2.22, 56.57], [-6.72, 2.22, 54.57], [-7.62, 3.99, 53.73], [-4.93, 3.11, 53.77], [-5.83, 4.88, 52.96], [-5.83, 4.89, 50.94], [-6.72, 2.23, 50.66], [-5.83, 4.89, 48.06], [-6.72, 2.23, 47.77], [-6.73, 2.23, 45.76], [-7.62, 4.0, 44.93], [-4.93, 3.11, 44.97], [-5.83, 4.89, 44.15], [-5.83, 4.89, 42.13], [-6.72, 2.23, 41.84], [-5.83, 4.89, 39.25], [-6.72, 2.23, 38.96], [-6.72, 2.23, 36.94], [-7.62, 3.99, 36.08], [-4.92, 3.11, 36.14], [-5.81, 4.92, 35.35], [-5.79, 4.99, 33.35], [-6.72, 2.23, 33.15], [-2.23, 6.66, 57.08], [-3.14, 3.99, 56.57], [-3.14, 4.0, 54.57], [-4.03, 5.77, 53.73], [-1.34, 4.88, 53.77], [-2.24, 6.66, 52.96], [-2.24, 6.66, 50.94], [-3.14, 4.0, 50.66], [-2.24, 6.66, 48.06], [-3.14, 4.0, 47.77], [-3.14, 4.0, 45.76], [-4.04, 5.77, 44.93], [-1.34, 4.89, 44.97], [-2.24, 6.66, 44.15], [-2.24, 6.66, 42.13], [-3.14, 4.0, 41.84], [-2.24, 6.66, 39.25], [-3.14, 4.0, 38.96], [-3.13, 4.0, 36.94], [-4.02, 5.79, 36.17], [-1.34, 4.87, 36.13], [-2.24, 6.66, 35.33], [-2.24, 6.66, 33.31], [-3.05, 4.1, 32.85], [-4.03, 1.34, 57.08], [-4.93, 7.53, 56.57], [-4.93, 7.54, 54.57], [-5.83, 0.45, 53.73], [-3.14, 8.43, 53.77], [-4.03, 1.34, 52.96], [-4.03, 1.34, 50.94], [-4.93, 7.55, 50.66], [-4.03, 1.34, 48.06], [-4.93, 7.55, 47.77], [-4.93, 7.55, 45.76], [-5.83, 0.45, 44.93], [-3.14, 8.43, 44.97], [-4.04, 1.34, 44.15], [-4.03, 1.34, 42.13], [-4.93, 7.55, 41.84], [-4.03, 1.34, 39.25], [-4.93, 7.55, 38.96], [-4.93, 7.56, 36.95], [-5.83, 0.47, 36.08], [-3.14, 8.45, 36.13], [-4.03, 1.35, 35.3], [-4.05, 1.33, 33.27], [-5.03, 7.54, 32.85], [-0.44, 3.11, 57.08], [-1.34, 0.44, 56.57], [-1.34, 0.45, 54.57], [-2.24, 2.22, 53.73], [-8.52, 1.34, 53.77], [-0.45, 3.11, 52.96], [-0.45, 3.11, 50.94], [-1.34, 0.46, 50.66], [-0.45, 3.12, 48.06], [-1.34, 0.45, 47.77], [-1.34, 0.45, 45.76], [-2.24, 2.23, 44.93], [-8.52, 1.34, 44.97], [-0.45, 3.11, 44.15], [-0.45, 3.11, 42.13], [-1.34, 0.46, 41.84], [-0.45, 3.12, 39.25], [-1.34, 0.45, 38.96], [-1.35, 0.46, 36.94], [-2.24, 2.23, 36.1], [-8.52, 1.35, 36.14], [-0.46, 3.11, 35.3], [-0.43, 3.13, 33.27], [-1.43, 0.35, 32.85], [-7.61, 8.43, 57.08], [-8.52, 5.76, 56.57], [-8.52, 5.77, 54.57], [-0.45, 7.54, 53.73], [-6.72, 6.65, 53.77], [-7.62, 8.43, 52.96], [-7.62, 8.43, 50.94], [-8.52, 5.77, 50.66], [-7.62, 8.43, 48.06], [-8.52, 5.77, 47.77], [-8.52, 5.77, 45.76], [-0.45, 7.55, 44.93], [-6.73, 6.66, 44.97], [-7.62, 8.43, 44.15], [-7.62, 8.43, 42.13], [-8.52, 5.77, 41.84], [-7.62, 8.43, 39.25], [-8.52, 5.77, 38.96], [-8.52, 5.75, 36.95], [-0.46, 7.53, 36.17], [-6.72, 6.66, 36.22], [-7.64, 8.4, 35.35], [-7.66, 8.33, 33.35], [-8.42, 5.78, 32.85]], "largest_force_eV_per_A": 0.074}, "notes_on_the_results": {"warnings": ["Alone, the slab of BaZrN₂ has states deep in its gap, as a face that isn't fully reconstructed does. Its bare levels, the dipole and the work may therefore be far from a real surface's, and so may the line-up where the crystals hardly bond."]}, "run_times": ["structure search with the learned potential PET-MAD and D3 (192 atoms): 269 s on 16 vCPUs (AMD EPYC).", "r²SCAN+rVV10 potentials and edges of a bulk crystal in our DFT code, 2 runs (6 to 8 atoms): 4 to 8 s each on 16 vCPUs (AMD EPYC).", "HSE06 band edges of a bulk crystal in our DFT code, 2 runs (6 to 8 atoms): 8 to 23 s each on 16 vCPUs (AMD EPYC).", "r²SCAN+rVV10 relaxation of a slab in our DFT code, 3 runs (72 to 192 atoms): 107 to 1,801 s each on 16 vCPUs (Intel Xeon).", "r²SCAN+rVV10 single point of a slab in our DFT code (192 atoms): 1,856 s on 60 vCPUs (Intel Xeon).", "r²SCAN+rVV10 single point of a slab in our DFT code (72 atoms): 207 s on 16 vCPUs (Intel Xeon).", "r²SCAN+rVV10 single point of a slab in our DFT code (120 atoms): 1,887 s on 16 vCPUs (Intel Xeon)."]}